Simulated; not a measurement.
{"material": "Fm-3m PbTe(100) on I4/mmm Rb₂CaH₄(001)", "family": "junctions of semiconductors and insulators", "design": {"substrate": "Rb2CaH4", "film": "PbTe", "fit": 1}, "method": "One abrupt interface between two stoichiometric slabs in vacuum, at 0 K, with the film strained to the substrate. Indices are on the axes of each space group's standard setting. Each crystal was relaxed beforehand in r²SCAN+rVV10 in VASP. The learned potential PET-MAD ranked its faces and endings, and with D3 chose the arrangement, and but for magnetic metals and some other magnets set the film's thinning and inner displacements and each slab's far face, which DFT holds as they are. r²SCAN+rVV10 in our DFT code (PAW, 480 eV, dipole correction) relaxed up to 6 Å on each side of the interface, and the same atoms of each slab alone, for up to three pairs of endings. The values are those of the pair with the highest work of separation less the cost of its two cuts, which is the potential's less what the bare slabs gain in DFT. Band edges are those of the unstrained bulk crystals in HSE06, plus any spin–orbit shift, lined up by the atoms' potentials in each slab's middle, and followed to the interface along any field there. The spin–orbit shifts of PbTe are HSE06's own, on that build. They're how far the whole zone's edges move, against the mean potential, when the coupling is turned on. The spin–orbit shifts of Rb₂CaH₄ are from r²SCAN in VASP.", "check_against_measurements": {"summary": "The valence offsets were compared with published measurements on 103 pairs, whatever face was measured, and the conduction offsets on 40, many of them derived from measured gaps. They were 0.91 and 0.93 eV off (root mean square). Half of the valence offsets were within 0.38 eV, but 19 missed by over 1 eV, and the worst by 3.9 eV. Sorted afterwards, those with a face that is said to be made neutral by a partly filled plane, or with a warning of a field, did no better than predicting no change, and those with a gap of over 6 eV were about 1.2 eV off. The work and the dipole are unchecked. About a fifth of the library was added after this comparison: most of its magnets, ordered alloys and semimetals, every crystal of over 24 atoms, and those with Pr, Nd or a noble gas.", "properties": {"valence offset": {"bar": "missed, with a mean error in a change of 0.92 eV, against a bar of 0.35 and 1.76 for predicting no change", "least_change_taken_as_resolved": "0.95 eV"}, "conduction offset": {"bar": "missed, with a mean error in a change of 0.70 eV, against a bar of 0.35 and 1.42 for predicting no change", "least_change_taken_as_resolved": "0.95 eV"}}}, "known_limit": "Our DFT code often warns that a k-mesh, which is shifted off Γ, lacks the crystal's symmetry. For 107 bulk crystals with that warning, the HSE06 gaps were within 0.1 eV of VASP's. Its effect on the slabs is untested.", "warnings": ["Nothing tests how far the two crystals would react in time, or whether this interface could be grown. Other faces, endings or oxygen contents can give very different values."], "caution": "Some of these results are doubtful; see the notes after them.", "substrate": {"formula": "Rb2CaH4", "space_group": "I4/mmm", "lattice_lengths_A": [4.459, 4.459, 14.713], "face": "(001)", "cells_in_the_ending": 1, "outer_planes_before_relaxing": "RbH, CaH₂ at 2.3 Å", "on_the_relaxed_bare_face": "each element's outermost atom lies at a depth of 0.0 Å for H, 0.1 Å for Rb and 2.3 Å for Ca", "hse06_gap_eV": 4.43, "r2scan_rvv10_gap_without_spin_orbit_coupling_eV": 3.72, "spin_orbit_coupling_included": true, "bare_ionisation_energy_eV": 4.64, "bare_electron_affinity_eV": 0.21}, "film": {"formula": "PbTe", "space_group": "Fm-3m", "lattice_lengths_A": [6.508, 6.508, 6.508], "face": "(100)", "cells_in_the_ending": 1, "outer_planes_before_relaxing": "PbTe, PbTe at 3.3 Å", "on_the_relaxed_bare_face": "each element's outermost atom lies at a depth of 0.0 Å for Te and 0.3 Å for Pb", "note": "The lattice lengths are the unstrained crystal's, and the bare levels the strained film's.", "hse06_gap_eV": 0.2, "r2scan_rvv10_gap_without_spin_orbit_coupling_eV": 1.03, "spin_orbit_coupling_included": true, "bare_ionisation_energy_eV": 4.64, "bare_electron_affinity_eV": 4.44}, "fit": "1 cell of PbTe(100) on 1 of Rb₂CaH₄(001), with [01-1] along [010], in 19.9 Å² and 35 atoms; the film is strained by −3.1% and −3.1% in the plane and +0.2% along its normal", "values": {"valence_offset_eV": 1.88, "conduction_offset_eV": -2.35, "work_of_separation_J_per_m2": 0.39, "shortest_distance_across_A": 2.96, "interface_dipole_eV": 1.88, "alignment": "straddling (type I), with the lower conduction edge in PbTe and the higher valence edge in PbTe"}, "standard_errors": {}, "definitions": {"valence_offset_eV": "The film's valence edge less the substrate's.", "conduction_offset_eV": "The film's conduction edge less the substrate's.", "work_of_separation_J_per_m2": "The energy to part the interface into two relaxed slabs, with the film still strained.", "shortest_distance_across_A": "The shortest distance between an atom of the substrate and one of the film.", "interface_dipole_eV": "How far joining raises the film's levels against the substrate's, from where a common vacuum level puts them."}, "search": ["the learned potential PET-MAD, with D3's dispersion, relaxed 32 placings, and has a work of separation of 0.45 J/m² for this one", "Rb₂CaH₄ ends, before relaxing and in one cell of its face, in RbH, CaH₂ at 2.3 Å", "PbTe ends, before relaxing and in one cell of its face, in PbTe, PbTe at 3.3 Å"], "other_endings": [], "bonding": "shortest distance across 2.96 Å (Pb–H, the film's atom first); contacts within 1.17 times their covalent radii and 0.7 Å of both atoms' shortest: Te–Rb 5.0 per nm² at 3.42 Å", "structure": {"cell_A": [[4.459, 0.0, 0.0], [0.0, 4.459, 0.0], [0.0, 0.0, 56.0]], "symbols": "H Rb Ca H H Rb H H Rb Ca H H Rb H H Rb Ca H H Rb H Pb Te Pb Te Pb Te Pb Te Pb Te Pb Te Pb Te", "substrate_atoms": 21, "positions_from_the_learned_potential_A": [[0.0, 4.45, 7.03], [2.23, 2.22, 7.13], [4.46, 0.0, 9.32], [2.23, 0.0, 9.34], [0.0, 2.23, 9.34], [2.23, 2.23, 11.5], [4.46, 4.46, 11.62], [2.23, 2.23, 14.37], [0.0, 0.0, 14.5], [2.23, 2.23, 16.68], [4.46, 2.23, 16.68], [2.23, 4.46, 16.68], [4.46, 4.46, 18.85], [2.23, 2.23, 18.98], [0.0, 0.0, 21.73], [2.23, 2.23, 21.85], [4.46, 0.0, 24.02], [2.23, 0.0, 24.01], [0.0, 2.23, 24.02], [2.23, 2.23, 26.06], [4.46, 4.45, 26.38], [4.45, 4.42, 48.75], [2.23, 2.19, 48.97], [2.22, 2.19, 45.8], [4.45, 4.42, 45.65], [4.45, 4.42, 42.4], [2.22, 2.19, 42.4], [2.22, 2.19, 39.14], [4.45, 4.42, 39.14], [4.45, 4.42, 35.88], [2.22, 2.19, 35.88], [2.23, 2.19, 32.62], [4.46, 4.42, 32.54], [4.46, 4.43, 29.25], [2.23, 2.2, 29.48]], "relaxed_positions_A": [[0.0, 4.45, 7.03], [2.23, 2.22, 7.13], [4.46, 0.0, 9.32], [2.23, 0.0, 9.34], [0.0, 2.23, 9.34], [2.23, 2.23, 11.5], [4.46, 4.46, 11.62], [2.23, 2.23, 14.37], [0.0, 0.0, 14.5], [2.23, 2.23, 16.68], [4.46, 2.23, 16.68], [2.23, 4.46, 16.68], [4.46, 4.46, 18.85], [2.23, 2.23, 18.98], [0.0, 0.0, 21.73], [2.23, 2.23, 21.85], [4.46, -0.0, 24.03], [2.23, -0.0, 23.99], [0.0, 2.23, 23.99], [2.23, 2.23, 26.08], [4.46, 4.45, 26.36], [4.46, 4.43, 48.75], [2.23, 2.19, 48.96], [2.22, 2.2, 45.8], [4.45, 4.42, 45.65], [4.46, 4.42, 42.39], [2.23, 2.19, 42.39], [2.23, 2.19, 39.13], [4.46, 4.42, 39.13], [4.46, 4.42, 35.87], [2.23, 2.19, 35.87], [2.23, 2.19, 32.65], [4.46, 4.42, 32.54], [4.46, 4.43, 29.33], [2.23, 2.2, 29.5]], "largest_force_eV_per_A": 0.071}, "notes_on_the_results": {"warnings": ["Spin–orbit coupling may close or invert PbTe's gap, so its edges may be out by a few tenths of an eV.", "The comparison with measurements had no search of the whole zone, and took every spin–orbit shift from r²SCAN, so it doesn't test how the edges of PbTe are found here."]}, "run_times": ["structure search with the learned potential PET-MAD and D3 (35 atoms): 92 s on 16 vCPUs (AMD EPYC).", "r²SCAN+rVV10 potentials and edges of a bulk crystal in our DFT code, 2 runs (2 to 7 atoms): 8 to 9 s each on 16 vCPUs (AMD EPYC, Intel Xeon).", "HSE06 band edges of a bulk crystal in our DFT code, 2 runs (2 to 7 atoms): 7 to 9 s each on 16 vCPUs (AMD EPYC, Intel Xeon).", "r²SCAN+rVV10 relaxation of a slab in our DFT code, 3 runs (14 to 35 atoms): 15 to 32 s each on 16 vCPUs (AMD EPYC).", "r²SCAN+rVV10 single point of a slab in our DFT code, 3 runs (14 to 35 atoms): 7 to 38 s each on 16 vCPUs (AMD EPYC).", "HSE06 band edges of Rb₂CaH₄, at listed points and over the zone, in our DFT code (7 atoms): 8 s on 16 vCPUs (AMD EPYC).", "HSE06 band edges of PbTe, at listed points and over the zone, in our DFT code (2 atoms): 8 s on 16 vCPUs (AMD EPYC).", "HSE06 band edges of PbTe over the zone, without and with spin–orbit coupling, each started from r²SCAN, in our DFT code (2 atoms): 23 s on 16 vCPUs (Intel Xeon)."]}